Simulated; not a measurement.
{"property": "how strain changes a point defect's energies", "host": "silicon", "formula": "Si", "defect": "In on a site of Si paired with an interstitial Fe", "symbol": "In_Si–Fe_i", "method": "Plane-wave PAW DFT, in a supercell of 256 sites with one k-point away from Γ, Gaussian smearing of 0.01 eV and no symmetry, at 0 K and without vibrations, dispersion or spin–orbit coupling. Each charge starts from its own lowest site, structure and spin, which a search of many sites, rebonded shapes and random moves had found in r²SCAN and HSE06, without strain and with an older build. HSE06 relaxed the atoms to 0.005 eV/Å without strain, and to 0.01 at each strain of the series. DD-r²SCAN and r²SCAN each moved the atoms again, without strain. Each method has its own lattice and elastic constants, and its cutoff's middle is 390 eV in HSE06, 570 eV in DD-r²SCAN and 570 eV in r²SCAN. DD-r²SCAN is a dielectric-dependent global hybrid on r²SCAN, whose 8.5% of exact exchange is the inverse of r²SCAN's optical permittivity. G₀W₀ gives only the slope of the host's gap, on r²SCAN's orbitals and lattice and among 6×6×6 k-points, and warned that its gap or screening isn't converged. Each relaxed cell was searched for lower electronic states, with an open shell's net spin held. A strained one starts from the unstrained structure and magnetic order, so another form may come lower under strain. Dipoles come from the stress less the perfect supercell's, averaged over the defect's own symmetry. Charged formation energies have Kumagai and Oba's correction, with r²SCAN's static permittivity and its slope in the strain. Their dipoles take the band edge's own slope, in place of the program's estimated offset.", "known_error": "Against measurements, and as a share of their mean size, HSE06 missed the volumes of 12 dopants in Si, Ge, GaAs and diamond by 20% on average, the pressure shifts of 16 levels in Si, Ge, GaAs and InP by 19%, and the traceless dipoles of 6 defects in Si and diamond by 26%, with every clear sign right. Most of those levels' shifts are largely the band's own. No other host was checked, and so no oxide or nitride.", "definitions": "Strain and stress are positive in tension. The conventional cell's a lies along x and its b in the plane of x and y, and tensors are listed as xx, yy, zz, yz, xz and xy. The elastic dipole is minus the formation energy's slope in the strain, with the atoms' chemical potentials fixed. The relaxation volume is that energy's slope in the pressure, where 1 Å³ is 6.24 meV/GPa. It's the crystal's change of volume at a fixed number of sites. An atom's listed neighbours are only its nearest, and may leave out bonds that are over about a tenth longer. A charged defect's values depend on where its electrons go, and have the Fermi level tied to the valence band's top unless they name the conduction band. Where a strain splits either edge, dipoles and slopes take its mean, while the series takes the highest valence state and the lowest conduction one. Under biaxial strain the crystal is a film on the named plane with a free face, and under uniaxial stress a bar along the named direction with free sides, both by linear elasticity. Planes or directions that are alike in HSE06 are listed apart where another method tells them apart. They may be alike only by chance. Otherwise that method's state has less symmetry, or a slight distortion was averaged away in HSE06, and then which of them is singled out is arbitrary. Slopes are for the printed orientation under each equivalent plane or direction. The series takes at each sign the one that lowers the energy most, as if the defect could turn. Each charge is oriented and turned by itself, so the difference of two charges' printed slopes needn't be a level's.", "notes": [], "host_crystal": {"space_group": "Fd-3m", "a_b_c_Å": {"HSE06": [5.439, 5.439, 5.439], "DD-r²SCAN": [5.438, 5.438, 5.438], "r²SCAN": [5.444, 5.444, 5.444]}, "volume_per_atom_Å3": {"HSE06": 20.11, "DD-r²SCAN": 20.1, "r²SCAN": 20.17}, "bulk_modulus_GPa": {"HSE06": 98, "DD-r²SCAN": 99, "r²SCAN": 97}, "elastic_constants_in_HSE06_GPa": {"C11": 169, "C12": 63, "C44": 81}, "band_gap_eV": {"HSE06": 1.14, "DD-r²SCAN": 1.13, "r²SCAN": 0.77}, "gap_under_pressure_meV_per_GPa": {"HSE06": -17.8, "DD-r²SCAN": -17.0, "r²SCAN": -17.7, "G₀W₀": -15.4}, "dipole_to_add_per_unit_charge_for_the_conduction_band_in_HSE06_eV": [-1.7, -1.7, -1.7, 0.0, 0.0, 0.0]}, "states": [{"charge": 1, "net_spin_μB": 4, "structure_in_HSE06": {"point_group_within_0.04_Å": "m", "in_words": "One In has 4 Si at 2.50 to 2.64 Å and 1 Fe at 2.76 Å, and lies on a site of Si, which in the perfect crystal has 4 neighbours at a mean 2.35 Å. One Fe lies between the sites, with 4 Si at 2.41 to 2.50 Å, 5 Si at 2.75 to 2.83 Å and 1 In at 2.76 Å. The largest moments, in μB, are 3.06 on Fe, 0.12 on Si and 0.12 on Si.", "nearest_atoms_Å": ["In -0.01 1.38 0.01", "Fe 0.01 -1.38 -0.01", "Si -1.51 -0.21 -1.47", "Si 1.47 -0.21 1.51", "Si 1.41 -2.90 -1.41", "Si 1.47 2.73 -1.47", "Si -1.50 2.73 1.50", "Si -1.42 -2.86 1.42", "Si 2.76 -1.51 0.01", "Si -0.01 -1.51 -2.76", "Si -0.01 -4.21 0.01", "Si -2.81 -1.51 0.01", "Si -0.01 -1.51 2.81"]}, "Bader_charges_and_volumes_in_HSE06": "In +0.30 e and 23.1 Å³; Fe +0.55 e and 12.5 Å³", "elastic_dipole_eV": {"HSE06": [10.5, 12.7, 10.5, 0.0, -2.4, 0.0], "DD-r²SCAN": [9.7, 12.0, 9.7, -0.1, -2.6, 0.1], "r²SCAN": [9.0, 11.0, 9.0, -0.4, -2.5, 0.4]}, "relaxation_volume_Å3": {"HSE06": 18.4, "DD-r²SCAN": 17.0, "r²SCAN": 16.0}, "relaxation_volume_with_the_Fermi_level_at_the_conduction_band_Å3": {"HSE06": 15.5, "DD-r²SCAN": 14.3, "r²SCAN": 13.2}, "slopes_of_the_formation_energy": {"meV_per_%_of_biaxial_strain": {"(0 0 1), (1 0 0)": {"HSE06": -154, "DD-r²SCAN": -146, "r²SCAN": -134}, "(0 1 0)": {"HSE06": -116, "DD-r²SCAN": -107, "r²SCAN": -99}}, "meV_per_%_of_strain_under_uniaxial_stress": {"[1 1 0], [0 1 -1]": {"HSE06": -72, "DD-r²SCAN": -69, "r²SCAN": -67}, "[1 -1 0], [0 1 1]": {"HSE06": -72, "DD-r²SCAN": -67, "r²SCAN": -59}, "[1 0 -1]": {"HSE06": -80, "DD-r²SCAN": -78, "r²SCAN": -73}, "[1 0 1]": {"HSE06": -29, "DD-r²SCAN": -22, "r²SCAN": -20}}}}, {"charge": 0, "net_spin_μB": 3, "structure_in_HSE06": {"point_group_within_0.04_Å": "mm2", "in_words": "One In has 4 Si at 2.51 to 2.61 Å and 1 Fe at 2.74 Å, and lies on a site of Si, which in the perfect crystal has 4 neighbours at a mean 2.35 Å. One Fe lies between the sites, with 4 Si at 2.42 to 2.45 Å, 1 In at 2.74 Å and 5 Si at 2.78 to 2.81 Å. The largest moments, in μB, are 2.64 on Fe.", "nearest_atoms_Å": ["Fe 1.37 0.00 0.00", "In -1.37 0.00 0.00", "Si 2.81 1.38 -1.38", "Si 2.81 -1.38 1.38", "Si 0.14 -1.50 -1.50", "Si 0.14 1.50 1.50", "Si -2.77 1.47 -1.47", "Si -2.77 -1.47 1.47", "Si 1.44 -0.02 -2.78", "Si 1.44 -2.78 -0.02", "Si 1.44 0.02 2.78", "Si 1.44 2.78 0.02", "Si 4.18 0.00 0.00"]}, "Bader_charges_and_volumes_in_HSE06": "In +0.31 e and 22.7 Å³; Fe +0.38 e and 12.8 Å³", "elastic_dipole_eV": {"HSE06": [11.1, 9.6, 9.6, -1.0, 0.0, 0.0], "DD-r²SCAN": [10.7, 8.9, 8.9, -1.3, 0.0, 0.0], "r²SCAN": [10.1, 8.1, 8.1, -1.7, 0.0, 0.0]}, "relaxation_volume_Å3": {"HSE06": 16.5, "DD-r²SCAN": 15.4, "r²SCAN": 14.5}, "slopes_of_the_formation_energy": {"meV_per_%_of_biaxial_strain": {"(0 0 1), (0 1 0)": {"HSE06": -136, "DD-r²SCAN": -130, "r²SCAN": -122}, "(1 0 0)": {"HSE06": -109, "DD-r²SCAN": -100, "r²SCAN": -88}}, "meV_per_%_of_strain_under_uniaxial_stress": {"[1 1 0], [1 -1 0], [1 0 -1], [1 0 1]": {"HSE06": -64, "DD-r²SCAN": -61, "r²SCAN": -57}, "[0 1 1]": {"HSE06": -41, "DD-r²SCAN": -33, "r²SCAN": -23}, "[0 1 -1]": {"HSE06": -61, "DD-r²SCAN": -60, "r²SCAN": -59}}}}], "levels": [{"transition": "(+1/0)", "notes": ["In r²SCAN it lies outside the gap."], "above_the_valence_band_eV": {"HSE06": 0.17, "DD-r²SCAN": 0.1, "r²SCAN": -0.07}, "growth_of_its_distance_from_the_valence_band_meV_per_GPa": {"HSE06": -12, "DD-r²SCAN": -10, "r²SCAN": -9}, "growth_of_its_distance_from_the_conduction_band_meV_per_GPa": {"HSE06": -6, "DD-r²SCAN": -7, "r²SCAN": -8}}], "agreement_of_the_methods": "Each of the defect's volumes and slopes has 3 methods. Of the 16 that aren't close to zero, they agree on every sign, and their range is a median 14% of the largest size. They agree on the order of the charges' volumes.", "series_in_HSE06": {"hydrostatic_pressure": {"volume_change_%": [-1.5, 0.0, 1.5], "pressure_GPa": [1.52, 0.0, -1.42], "band_gap_eV": [1.109, 1.136, 1.162], "charge_+1": {"change_in_formation_energy_meV": [171, 0, -166], "the_same_at_the_conduction_band_meV": [144, 0, -140], "mean_distance_from_In_to_its_4_nearest_Si_Å": [2.559, 2.571, 2.583], "mean_distance_from_Fe_to_its_4_nearest_Si_Å": [2.444, 2.455, 2.465]}, "charge_0": {"change_in_formation_energy_meV": [154, 0, -149], "mean_distance_from_In_to_its_4_nearest_Si_Å": [2.546, 2.557, 2.568], "mean_distance_from_Fe_to_its_4_nearest_Si_Å": [2.427, 2.436, 2.446]}, "(+1/0)_above_the_valence_band_eV": [0.152, 0.169, 0.186]}, "biaxial_strain_on_(0 0 1)_unless_another_is_named": {"strain_%": [-2.0, -1.0, 0.0, 1.0, 2.0], "stress_GPa": [-3.92, -1.9, 0.0, 1.8, 3.49], "volume_change_per_unit_strain": 1.26, "band_gap_eV": [0.89, 1.015, 1.136, 0.965, 0.799], "rise_of_the_valence_top_beyond_its_mean_slope_meV": [97, 46, 0, 86, 169], "what_spin–orbit_coupling_would_add_to_that_rise_meV": [0, 0, 0, -14, -16], "charge_+1": {"plane": ["(0 1 0)", "(0 1 0)", null, "(0 0 1)", "(0 0 1)"], "change_in_formation_energy_meV": [317, 159, 0, -70, -145], "the_same_at_the_conduction_band_meV": [71, 38, 0, -241, -482], "mean_distance_from_In_to_its_4_nearest_Si_Å": [2.553, 2.562, 2.571, 2.582, 2.592], "mean_distance_from_Fe_to_its_4_nearest_Si_Å": [2.435, 2.445, 2.455, 2.463, 2.471]}, "charge_0": {"plane": ["(1 0 0)", "(1 0 0)", null, "(0 0 1)", "(0 0 1)"], "change_in_formation_energy_meV": [215, 108, 0, -136, -270], "mean_distance_from_In_to_its_4_nearest_Si_Å": [2.541, 2.549, 2.557, 2.567, 2.578], "mean_distance_from_Fe_to_its_4_nearest_Si_Å": [2.418, 2.427, 2.436, 2.444, 2.452]}, "(+1/0)_above_the_valence_band_eV": [0.067, 0.118, 0.169, 0.103, 0.043]}, "uniaxial_stress_along_[1 1 0]_unless_another_is_named": {"strain_%": [-1.0, 0.0, 1.0], "stress_GPa": [-1.76, 0.0, 1.7], "volume_change_per_unit_strain": 0.59, "band_gap_eV": [1.027, 1.136, 1.048], "rise_of_the_valence_top_beyond_its_mean_slope_meV": [74, 0, 40], "what_spin–orbit_coupling_would_add_to_that_rise_meV": [-13, 0, -5], "charge_+1": {"direction": ["[1 0 1]", null, "[1 0 -1]"], "change_in_formation_energy_meV": [100, 0, -40], "the_same_at_the_conduction_band_meV": [-9, 0, -128], "mean_distance_from_In_to_its_4_nearest_Si_Å": [2.568, 2.571, 2.576], "mean_distance_from_Fe_to_its_4_nearest_Si_Å": [2.449, 2.455, 2.458]}, "charge_0": {"direction": ["[0 1 1]", null, "[1 1 0]"], "change_in_formation_energy_meV": [40, 0, -64], "mean_distance_from_In_to_its_4_nearest_Si_Å": [2.554, 2.557, 2.562], "mean_distance_from_Fe_to_its_4_nearest_Si_Å": [2.431, 2.436, 2.44]}, "(+1/0)_above_the_valence_band_eV": [0.109, 0.169, 0.145]}}, "run_times": ["HSE06 relaxation and search for lower states of the perfect supercell, in the DFT code (256 atoms): 30 s on one H200.", "HSE06 relaxation and search for lower states, in the DFT code, 2 runs (257 atoms): 76 to 100 s each on one H100.", "HSE06 relaxations and searches for lower states under strain of the perfect supercell, in the DFT code, 3 runs (256 atoms): 59 to 105 s each on one H100.", "HSE06 relaxations and searches for lower states under strain of the perfect supercell, in the DFT code, 5 runs (256 atoms): 56 to 110 s each on one H200.", "HSE06 relaxations and searches for lower states under strain, in the DFT code, 2 runs (257 atoms): 453 to 655 s each on one H100.", "DD-r²SCAN relaxation and search for lower states of the perfect supercell, in the DFT code (256 atoms): 62 s on one H200.", "DD-r²SCAN relaxation and search for lower states, in the DFT code, 2 runs (257 atoms): 115 to 123 s each on one H100.", "r²SCAN relaxation and search for lower states of the perfect supercell, in the DFT code (256 atoms): 229 s on 16 vCPUs (AMD EPYC).", "r²SCAN relaxation and search for lower states, in the DFT code, 2 runs (257 atoms): 533 to 1,693 s each on 16 vCPUs (AMD EPYC, Intel Xeon)."]}